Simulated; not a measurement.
{"material": "Pnma YF₃(101) on I4/mcm TlInSe₂(100)", "family": "junctions of semiconductors and insulators", "design": {"substrate": "TlInSe2", "film": "YF3", "fit": 1}, "method": "One abrupt interface between two stoichiometric slabs in vacuum, at 0 K, with the film strained to the substrate. Indices are on the axes of each space group's standard setting. Each crystal was relaxed beforehand in r²SCAN+rVV10 in VASP. The learned potential PET-MAD ranked its faces and endings, and with D3 chose the arrangement, and but for magnetic metals and some other magnets set the film's thinning and inner displacements and each slab's far face, which DFT holds as they are. r²SCAN+rVV10 in our DFT code (PAW, 480 eV, dipole correction) relaxed up to 6 Å on each side of the interface, and the same atoms of each slab alone, for up to three pairs of endings. The values are those of the pair with the highest work of separation less the cost of its two cuts, which is the potential's less what the bare slabs gain in DFT. Band edges are those of the unstrained bulk crystals in HSE06, plus any spin–orbit shift, lined up by the atoms' potentials in each slab's middle, and followed to the interface along any field there. The spin–orbit shifts of TlInSe₂ are HSE06's own, on that build. They're how far the whole zone's edges move, against the mean potential, when the coupling is turned on. The spin–orbit shifts of YF₃ are from r²SCAN in VASP.", "check_against_measurements": {"summary": "The valence offsets were compared with published measurements on 103 pairs, whatever face was measured, and the conduction offsets on 40, many of them derived from measured gaps. They were 0.91 and 0.93 eV off (root mean square). Half of the valence offsets were within 0.38 eV, but 19 missed by over 1 eV, and the worst by 3.9 eV. Sorted afterwards, those with a face that is said to be made neutral by a partly filled plane, or with a warning of a field, did no better than predicting no change, and those with a gap of over 6 eV were about 1.2 eV off. The work and the dipole are unchecked. About a fifth of the library was added after this comparison: most of its magnets, ordered alloys and semimetals, every crystal of over 24 atoms, and those with Pr, Nd or a noble gas.", "properties": {"valence offset": {"bar": "missed, with a mean error in a change of 0.92 eV, against a bar of 0.35 and 1.76 for predicting no change", "least_change_taken_as_resolved": "0.95 eV"}, "conduction offset": {"bar": "missed, with a mean error in a change of 0.70 eV, against a bar of 0.35 and 1.42 for predicting no change", "least_change_taken_as_resolved": "0.95 eV"}}}, "warnings": ["Nothing tests how far the two crystals would react in time, or whether this interface could be grown. Other faces, endings or oxygen contents can give very different values."], "caution": "Some of these results are doubtful; see the notes after them.", "substrate": {"formula": "TlInSe2", "space_group": "I4/mcm", "lattice_lengths_A": [8.07, 8.07, 6.866], "face": "(100)", "cells_in_the_ending": 1, "outer_planes_before_relaxing": "Se₂, Tl₂In₂ at 1.4 Å, Se₂ at 2.8 Å", "on_the_relaxed_bare_face": "each element's outermost atom lies at a depth of 0.0 Å for Se, 1.3 Å for In and 1.5 Å for Tl", "hse06_gap_eV": 0.9, "r2scan_rvv10_gap_without_spin_orbit_coupling_eV": 0.93, "spin_orbit_coupling_included": true, "bare_ionisation_energy_eV": 5.73, "bare_electron_affinity_eV": 4.84}, "film": {"formula": "YF3", "space_group": "Pnma", "lattice_lengths_A": [6.37, 6.835, 4.34], "face": "(101)", "cells_in_the_ending": 1, "outer_planes_before_relaxing": "F, F at 0.6 Å, F₂ at 1.0 Å, Y at 1.3 Å (the cut goes through a plane of F₂, and leaves it partly filled, with F)", "on_the_relaxed_bare_face": "each element's outermost atom lies at a depth of 0.0 Å for F and 1.2 Å for Y", "note": "The lattice lengths are the unstrained crystal's, and the bare levels the strained film's.", "hse06_gap_eV": 10.31, "r2scan_rvv10_gap_without_spin_orbit_coupling_eV": 8.72, "spin_orbit_coupling_included": true, "bare_ionisation_energy_eV": 10.83, "bare_electron_affinity_eV": 0.52}, "fit": "1 cell of YF₃(101) on 1 of TlInSe₂(100), with [010] along [001], in 55.4 Å² and 144 atoms; the film is strained by +4.7% and +0.5% in the plane and −1.8% along its normal", "values": {"valence_offset_eV": -5.67, "conduction_offset_eV": 3.75, "work_of_separation_J_per_m2": 0.53, "shortest_distance_across_A": 2.84, "interface_dipole_eV": -0.57, "alignment": "straddling (type I), with the lower conduction edge in TlInSe₂ and the higher valence edge in TlInSe₂"}, "standard_errors": {}, "definitions": {"valence_offset_eV": "The film's valence edge less the substrate's.", "conduction_offset_eV": "The film's conduction edge less the substrate's.", "work_of_separation_J_per_m2": "The energy to part the interface into two relaxed slabs, with the film still strained.", "shortest_distance_across_A": "The shortest distance between an atom of the substrate and one of the film.", "interface_dipole_eV": "How far joining raises the film's levels against the substrate's, from where a common vacuum level puts them."}, "search": ["the learned potential PET-MAD, with D3's dispersion, relaxed 32 placings, and has a work of separation of 0.55 J/m² for this one", "TlInSe₂ ends, before relaxing and in one cell of its face, in Se₂, Tl₂In₂ at 1.4 Å, Se₂ at 2.8 Å", "YF₃ ends, before relaxing and in one cell of its face, in F, F at 0.6 Å, F₂ at 1.0 Å, Y at 1.3 Å (the cut goes through a plane of F₂, and leaves it partly filled, with F)"], "other_endings": [], "bonding": "shortest distance across 2.84 Å (F–In, the film's atom first); contacts within 1.17 times their covalent radii and 0.7 Å of both atoms' shortest: Y–Se 3.6 per nm² at 2.93–3.40 Å", "structure": {"cell_A": [[6.866, 0.0, 0.0], [0.0, 8.07, 0.0], [0.0, 0.0, 60.48]], "symbols": "Se Se Tl Tl In In Se Se Se Se Tl Tl In In Se Se Se Se Tl Tl In In Se Se Se Se Tl Tl In In Se Se Se Se Tl Tl In In Se Se Se Se Tl Tl In In Se Se F F F F Y Y F F F F Y Y F F F F F F F F Y Y F F F F Y Y F F F F F F F F Y Y F F F F Y Y F F F F F F F F Y Y F F F F Y Y F F F F F F F F Y Y F F F F Y Y F F F F F F F F Y Y F F F F Y Y F F F F", "substrate_atoms": 48, "positions_from_the_learned_potential_A": [[3.42, 6.63, 7.55], [6.86, 1.44, 7.55], [1.71, 4.06, 9.03], [5.14, 4.01, 9.03], [1.71, 0.01, 8.85], [5.14, 8.07, 8.84], [3.43, 1.41, 10.28], [6.86, 6.66, 10.28], [0.0, 2.64, 11.55], [3.43, 5.43, 11.55], [5.15, 0.0, 12.95], [1.72, 0.0, 12.95], [5.15, 4.04, 12.95], [1.72, 4.04, 12.95], [0.0, 5.44, 14.35], [3.43, 2.63, 14.35], [3.43, 6.67, 15.58], [0.0, 1.4, 15.58], [1.72, 4.04, 16.98], [5.15, 4.04, 16.98], [1.72, 0.0, 16.98], [5.15, 0.0, 16.98], [3.43, 1.4, 18.38], [0.0, 6.67, 18.38], [6.87, 2.63, 19.61], [3.43, 5.44, 19.61], [5.15, 0.0, 21.02], [1.72, 0.0, 21.02], [5.15, 4.04, 21.02], [1.72, 4.04, 21.02], [0.0, 5.44, 22.42], [3.43, 2.63, 22.42], [3.43, 6.67, 23.65], [0.0, 1.4, 23.65], [1.72, 4.04, 25.05], [5.15, 4.04, 25.05], [1.72, 0.0, 25.05], [5.15, 0.0, 25.05], [3.43, 1.36, 26.47], [6.86, 6.68, 26.45], [0.07, 2.57, 27.56], [3.49, 5.34, 27.68], [5.05, 7.89, 28.99], [1.58, 0.16, 29.32], [5.19, 3.85, 29.04], [1.76, 3.93, 29.07], [0.01, 5.44, 30.18], [3.48, 2.64, 30.52], [3.47, 4.5, 52.93], [3.47, 0.32, 52.32], [5.53, 2.15, 52.12], [1.41, 2.15, 52.12], [3.47, 6.31, 51.68], [3.47, 2.6, 51.42], [5.66, 6.96, 51.42], [1.28, 6.97, 51.42], [4.89, 4.58, 50.89], [2.05, 4.58, 50.89], [0.04, 0.99, 50.85], [0.04, 5.36, 50.27], [4.76, 1.12, 50.01], [2.18, 1.12, 50.01], [0.04, 3.0, 49.62], [3.47, 6.63, 49.51], [0.04, 7.41, 49.11], [3.47, 3.15, 48.91], [5.64, 4.97, 48.44], [1.31, 4.97, 48.44], [3.47, 0.89, 48.19], [3.47, 5.22, 47.71], [5.64, 1.48, 47.64], [1.3, 1.48, 47.64], [4.75, 7.16, 47.34], [2.19, 7.16, 47.34], [0.04, 3.4, 47.27], [0.04, 7.8, 46.81], [4.75, 3.69, 46.52], [2.19, 3.69, 46.52], [0.04, 5.52, 46.08], [3.47, 1.21, 45.96], [0.04, 1.92, 45.5], [3.47, 5.67, 45.39], [5.62, 7.5, 44.95], [1.32, 7.5, 44.95], [3.47, 3.4, 44.65], [3.47, 7.79, 44.19], [5.63, 4.03, 44.13], [1.32, 4.03, 44.13], [4.75, 1.65, 43.81], [2.19, 1.65, 43.82], [0.04, 5.96, 43.75], [0.04, 2.29, 43.29], [4.75, 6.25, 42.99], [2.19, 6.25, 42.99], [0.04, 0.01, 42.56], [3.47, 3.76, 42.44], [0.04, 4.47, 41.98], [3.47, 0.16, 41.86], [5.62, 1.99, 41.43], [1.32, 1.99, 41.43], [3.47, 5.96, 41.13], [3.47, 2.28, 40.67], [5.63, 6.59, 40.61], [1.32, 6.59, 40.6], [4.75, 4.21, 40.29], [2.19, 4.21, 40.29], [0.04, 0.44, 40.23], [0.04, 4.84, 39.77], [4.75, 0.73, 39.47], [2.19, 0.74, 39.47], [0.04, 2.57, 39.04], [3.47, 6.32, 38.92], [0.04, 7.03, 38.45], [3.47, 2.71, 38.34], [5.62, 4.55, 37.9], [1.32, 4.55, 37.91], [3.47, 0.44, 37.6], [3.47, 4.83, 37.15], [5.62, 1.08, 37.06], [1.32, 1.08, 37.07], [4.73, 6.75, 36.77], [2.21, 6.75, 36.77], [0.03, 3.02, 36.72], [0.04, 7.37, 36.29], [4.76, 3.33, 35.84], [2.17, 3.33, 35.84], [0.03, 5.12, 35.46], [3.47, 0.88, 35.36], [0.03, 1.68, 34.95], [3.47, 5.27, 34.73], [5.62, 7.21, 34.47], [1.31, 7.2, 34.47], [3.46, 3.01, 33.98], [3.47, 7.35, 33.68], [5.55, 3.73, 33.22], [1.37, 3.73, 33.22], [4.72, 1.27, 33.11], [2.21, 1.27, 33.12], [0.03, 5.8, 33.1], [0.02, 1.85, 32.75], [4.8, 6.23, 32.36], [2.13, 6.24, 32.35], [0.04, 7.85, 32.15], [0.12, 2.16, 30.67]], "relaxed_positions_A": [[3.42, 6.63, 7.55], [6.86, 1.44, 7.55], [1.71, 4.06, 9.03], [5.14, 4.01, 9.03], [1.71, 0.01, 8.85], [5.14, 8.07, 8.84], [3.43, 1.41, 10.28], [6.86, 6.66, 10.28], [0.0, 2.64, 11.55], [3.43, 5.43, 11.55], [5.15, 0.0, 12.95], [1.72, 0.0, 12.95], [5.15, 4.04, 12.95], [1.72, 4.04, 12.95], [0.0, 5.44, 14.35], [3.43, 2.63, 14.35], [3.43, 6.67, 15.58], [0.0, 1.4, 15.58], [1.72, 4.04, 16.98], [5.15, 4.04, 16.98], [1.72, 0.0, 16.98], [5.15, 0.0, 16.98], [3.43, 1.4, 18.38], [0.0, 6.67, 18.38], [6.87, 2.63, 19.61], [3.43, 5.44, 19.61], [5.15, 0.0, 21.02], [1.72, 0.0, 21.02], [5.15, 4.04, 21.02], [1.72, 4.04, 21.02], [0.0, 5.44, 22.42], [3.43, 2.63, 22.42], [3.43, 6.67, 23.65], [0.0, 1.4, 23.65], [1.72, 4.04, 25.05], [5.15, 4.04, 25.05], [1.72, 0.0, 25.05], [5.15, 0.0, 25.05], [3.43, 1.36, 26.49], [6.86, 6.68, 26.47], [0.05, 2.56, 27.55], [3.47, 5.33, 27.69], [5.03, 7.88, 28.98], [1.57, 0.14, 29.15], [5.19, 3.84, 29.06], [1.74, 3.91, 29.09], [-0.0, 5.46, 30.18], [3.46, 2.64, 30.56], [3.46, 4.5, 52.9], [3.46, 0.32, 52.29], [5.52, 2.16, 52.09], [1.4, 2.15, 52.09], [3.46, 6.31, 51.64], [3.46, 2.6, 51.39], [5.65, 6.96, 51.39], [1.27, 6.97, 51.38], [4.88, 4.58, 50.85], [2.04, 4.58, 50.86], [0.03, 0.99, 50.82], [0.03, 5.36, 50.23], [4.75, 1.12, 49.98], [2.17, 1.12, 49.98], [0.03, 3.0, 49.59], [3.46, 6.63, 49.47], [0.03, 7.41, 49.08], [3.46, 3.15, 48.88], [5.63, 4.97, 48.41], [1.3, 4.97, 48.41], [3.46, 0.89, 48.15], [3.46, 5.22, 47.68], [5.63, 1.48, 47.61], [1.29, 1.48, 47.61], [4.74, 7.16, 47.3], [2.18, 7.16, 47.3], [0.03, 3.4, 47.24], [0.03, 7.8, 46.78], [4.74, 3.69, 46.48], [2.18, 3.69, 46.48], [0.03, 5.52, 46.05], [3.46, 1.21, 45.93], [0.02, 1.92, 45.46], [3.46, 5.67, 45.35], [5.61, 7.5, 44.91], [1.31, 7.5, 44.92], [3.46, 3.4, 44.61], [3.46, 7.79, 44.15], [5.61, 4.03, 44.09], [1.3, 4.03, 44.09], [4.74, 1.65, 43.78], [2.18, 1.65, 43.78], [0.03, 5.96, 43.72], [0.03, 2.29, 43.26], [4.74, 6.25, 42.96], [2.18, 6.25, 42.96], [0.03, 0.01, 42.52], [3.46, 3.76, 42.41], [0.02, 4.47, 41.94], [3.46, 0.16, 41.83], [5.61, 1.99, 41.39], [1.31, 1.99, 41.39], [3.46, 5.96, 41.09], [3.46, 2.28, 40.63], [5.61, 6.59, 40.57], [1.3, 6.59, 40.57], [4.74, 4.21, 40.26], [2.18, 4.21, 40.26], [0.03, 0.45, 40.19], [0.03, 4.85, 39.73], [4.74, 0.73, 39.44], [2.18, 0.74, 39.44], [0.03, 2.57, 39.0], [3.46, 6.32, 38.89], [0.02, 7.03, 38.42], [3.46, 2.72, 38.31], [5.61, 4.55, 37.87], [1.31, 4.55, 37.87], [3.46, 0.44, 37.57], [3.46, 4.84, 37.09], [5.6, 1.1, 37.05], [1.31, 1.1, 37.05], [4.72, 6.76, 36.76], [2.19, 6.76, 36.76], [0.03, 3.04, 36.67], [0.03, 7.42, 36.25], [4.75, 3.34, 35.81], [2.17, 3.34, 35.81], [0.02, 5.13, 35.45], [3.46, 0.88, 35.36], [0.03, 1.66, 34.93], [3.46, 5.29, 34.74], [5.61, 7.21, 34.46], [1.31, 7.21, 34.46], [3.45, 3.02, 33.94], [3.46, 7.36, 33.65], [5.56, 3.73, 33.22], [1.35, 3.73, 33.22], [4.71, 1.28, 33.12], [2.19, 1.28, 33.12], [0.02, 5.8, 33.09], [0.02, 1.86, 32.73], [4.79, 6.22, 32.37], [2.12, 6.22, 32.36], [0.03, 7.86, 32.18], [0.11, 2.2, 30.67]], "largest_force_eV_per_A": 0.009}, "notes_on_the_results": {"warnings": ["In the slab of YF₃, the elements' potentials have shifted from the bulk's by amounts that differ by 0.25 eV, and their mean places its edges.", "YF₃'s bare levels, and so the dipole, are those of its partly filled plane, and may be far from a real surface's. So may the line-up, where the crystals hardly bond.", "The joined cell has rearranged, moving an atom of F in YF₃ by 2.0 Å, and another search could end elsewhere.", "The comparison with measurements had no search of the whole zone, and took every spin–orbit shift from r²SCAN, so it doesn't test how the edges of TlInSe₂ are found here."]}, "run_times": ["structure search with the learned potential PET-MAD and D3 (144 atoms): 474 s on 16 vCPUs (AMD EPYC).", "r²SCAN+rVV10 potentials and edges of a bulk crystal in our DFT code, 2 runs (8 to 16 atoms): 5 to 6 s each on 16 vCPUs (AMD EPYC).", "HSE06 band edges of a bulk crystal in our DFT code, 2 runs (8 to 16 atoms): 9 to 34 s each on 16 vCPUs (Intel Xeon).", "r²SCAN+rVV10 relaxation of a slab in our DFT code, 3 runs (48 to 144 atoms): 27 to 615 s each on 16 vCPUs (AMD EPYC, Intel Xeon).", "r²SCAN+rVV10 single point of a slab in our DFT code, 3 runs (48 to 144 atoms): 63 to 244 s each on 16 vCPUs (AMD EPYC, Intel Xeon).", "HSE06 band edges of TlInSe₂, at listed points and over the zone, in our DFT code (8 atoms): 14 s on 16 vCPUs (AMD EPYC).", "HSE06 band edges of TlInSe₂ over the zone, without and with spin–orbit coupling, each started from r²SCAN, in our DFT code (8 atoms): 82 s on 16 vCPUs (Intel Xeon).", "HSE06 band edges of YF₃, at listed points and over the zone, in our DFT code (16 atoms): 12 s on 16 vCPUs (AMD EPYC)."]}